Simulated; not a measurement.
{"series": "Reactions at a model of a silanol beside a fluoride (silica, as SiF(OH)(OSiH3)2), at its H–OSiF(OSiH3)2: exchange", "what_changes": "the molecule", "about": "These values are gathered from the members' own records, and the series may have further members that aren't given here. A pair of members is compared in the methods that have both. The methods disagree on it if two put it in opposite orders, each by more than any stated margin, and it's otherwise too close to tell if one is within that margin. Signs are counted likewise. A percentage is null where the mean size is within the margin. Agreement between methods doesn't show that they're right.", "quantities": [{"quantity": "the reaction's enthalpy at 298 K, in kJ/mol", "methods_and_checks": ["Single points in def2-TZVPD in PySCF, on ωB97X-D3(BJ) structures (or in a few cases ωB97X-V's) that the learned potential OrbMol-v2 proposed, with harmonic thermal terms. Each is one reaction of free molecules in the gas, which was listed by rule, and the pair may react faster in another way. Against measurements on small molecules, ωB97M-V missed three of our five marks. Its reaction enthalpies are off by 7 kJ/mol on average (8%) in 27 cases with no transition metal, which passed, and by 20 (24%) in 14 with one, which missed. Its 16 rates of abstraction are off threefold on average, which passed. Its 12 other rates are off twentyfold, and their changes between like cases by 106%, which missed. The worst are its only two of transition metals: Ti(NMe2)4 with NH3 is ten million times too slow, for no known reason, and Fe(CO)4 with H2, which changes spin, 20,000 times too fast. Its 20 activation energies are off by 7 kJ/mol (42%), which missed. In that order CCSD(T), which lacks that Ti case, is off by 6%, 16%, elevenfold, eightfold and 21%. Four more cases have no calculated rate. Nearly all the rates are of silanes and germanes, and none is of Mo, W, Ru, Rh or Ir, nor of an exchange between centres, a silylation, an addition to an oxo or a transfer of O. The second reactant is a small molecule that stands for one site of a surface, and its other groups only cap the bonds that would go on into the solid. It's free in the gas, so it lacks the solid's stiffness, crowding and neighbouring sites, and a cap that bends round and binds can set a value or a trend. Each molecule is taken as a monomer, though some dimerise, as many of Al's do. No site's model was checked against a measurement on a surface. So a small difference between two sites may be chance."], "members": [{"member": "Al(CH3)3 + SiF(OH)(OSiH3)2 → Al(OSiF(OSiH3)2)(CH3)2 + CH4", "note": "In the product the new group has bent back and binds the metal again (Al–H 2.13 Å, order 0.16), which lowers its enthalpy and entropy. A surface may not allow that, unless it's by a neighbouring group of the site itself. Its own record has other doubts.", "ωB97M-V": -179.4, "PW6B95-D3(BJ)": -186.3, "PBE0-D3(BJ)": -176.9, "r²SCAN-D4": -185.8}, {"member": "Al(CH3CH(CH3)O)(CH3)2 + SiF(OH)(OSiH3)2 → Al(OSiF(OSiH3)2)(CH3)2 + CH3CH(CH3)OH", "note": "The pair has a bound form at -148 kJ/mol in ωB97M-V, far under both the free reactants and the products. Unless only a cap holds that, the molecule may stay on the site instead, or react in another way. In the product the new group has bent back and binds the metal again (Al–H 2.13 Å, order 0.16), which lowers its enthalpy and entropy. A surface may not allow that, unless it's by a neighbouring group of the site itself. Its own record has other doubts.", "ωB97M-V": -32.6, "PW6B95-D3(BJ)": -37.5, "PBE0-D3(BJ)": -36.0, "r²SCAN-D4": -35.1}, {"member": "Al(CH3CH(CH3)O)(CH3)2 + SiF(OH)(OSiH3)2 → Al(OSiF(OSiH3)2)(CH3CH(CH3)O)(CH3) + CH4", "note": "In the product the new group has bent back and binds the metal again (Al–H 2.11 Å, order 0.18), which lowers its enthalpy and entropy. A surface may not allow that, unless it's by a neighbouring group of the site itself. Its own record has other doubts.", "ωB97M-V": -180.4, "PW6B95-D3(BJ)": -190.4, "PBE0-D3(BJ)": -176.2, "r²SCAN-D4": -184.3}, {"member": "Hf(CH3)2Cp2 + SiF(OH)(OSiH3)2 → Hf(OSiF(OSiH3)2)(CH3)2Cp + CpH (Cp is cyclopentadienyl, C5H5)", "note": "Its own record has doubts.", "ωB97M-V": -14.3, "PW6B95-D3(BJ)": -8.9, "PBE0-D3(BJ)": -13.6, "r²SCAN-D4": -20.1}, {"member": "Hf(CH3)2Cp2 + SiF(OH)(OSiH3)2 → Hf(OSiF(OSiH3)2)(CH3)Cp2 + CH4 (Cp is cyclopentadienyl, C5H5)", "note": "Its own record has doubts.", "ωB97M-V": -208.3, "PW6B95-D3(BJ)": -214.2, "PBE0-D3(BJ)": -205.1, "r²SCAN-D4": -209.5}, {"member": "Hf(CH3O)3Cp + SiF(OH)(OSiH3)2 → Hf(OSiF(OSiH3)2)(CH3O)2Cp + CH3OH (Cp is cyclopentadienyl, C5H5)", "note": "Its own record has doubts.", "ωB97M-V": -39.7, "PW6B95-D3(BJ)": -43.6, "PBE0-D3(BJ)": -38.3, "r²SCAN-D4": -34.9}, {"member": "Hf(CH3O)3Cp + SiF(OH)(OSiH3)2 → Hf(OSiF(OSiH3)2)(CH3O)3 + CpH (Cp is cyclopentadienyl, C5H5)", "ωB97M-V": -22.6, "PW6B95-D3(BJ)": -23.6, "PBE0-D3(BJ)": -18.1, "r²SCAN-D4": -21.8}, {"member": "Hf(MeCp)2(CH3)2 + SiF(OH)(OSiH3)2 → Hf(OSiF(OSiH3)2)(MeCp)(CH3)2 + MeCpH (MeCp is methylcyclopentadienyl, C6H7)", "note": "Its own record has doubts.", "ωB97M-V": -16.0, "PW6B95-D3(BJ)": -11.3, "PBE0-D3(BJ)": -18.4, "r²SCAN-D4": -24.3}, {"member": "Hf(MeCp)2(CH3)2 + SiF(OH)(OSiH3)2 → Hf(OSiF(OSiH3)2)(MeCp)2(CH3) + CH4 (MeCp is methylcyclopentadienyl, C6H7)", "note": "Its own record has doubts.", "ωB97M-V": -217.0, "PW6B95-D3(BJ)": -224.6, "PBE0-D3(BJ)": -213.8, "r²SCAN-D4": -218.8}, {"member": "HfCl4 + SiF(OH)(OSiH3)2 → Hf(OSiF(OSiH3)2)Cl3 + HCl", "note": "Its own record has doubts.", "ωB97M-V": -13.5, "PW6B95-D3(BJ)": -16.2, "PBE0-D3(BJ)": -8.0, "r²SCAN-D4": -6.4}, {"member": "HfCp2Cl2 + SiF(OH)(OSiH3)2 → Hf(OSiF(OSiH3)2)Cp2Cl + HCl (Cp is cyclopentadienyl, C5H5)", "note": "Its own record has doubts.", "ωB97M-V": -7.1, "PW6B95-D3(BJ)": -7.4, "PBE0-D3(BJ)": -0.1, "r²SCAN-D4": -1.8}, {"member": "HfCp2Cl2 + SiF(OH)(OSiH3)2 → Hf(OSiF(OSiH3)2)CpCl2 + CpH (Cp is cyclopentadienyl, C5H5)", "ωB97M-V": -21.3, "PW6B95-D3(BJ)": -15.1, "PBE0-D3(BJ)": -19.5, "r²SCAN-D4": -29.0}, {"member": "HfCpCl3 + SiF(OH)(OSiH3)2 → Hf(OSiF(OSiH3)2)Cl3 + CpH (Cp is cyclopentadienyl, C5H5)", "ωB97M-V": 9.0, "PW6B95-D3(BJ)": 9.0, "PBE0-D3(BJ)": 11.7, "r²SCAN-D4": 3.7}, {"member": "HfCpCl3 + SiF(OH)(OSiH3)2 → Hf(OSiF(OSiH3)2)CpCl2 + HCl (Cp is cyclopentadienyl, C5H5)", "note": "Its own record has doubts.", "ωB97M-V": -10.3, "PW6B95-D3(BJ)": -10.6, "PBE0-D3(BJ)": -4.4, "r²SCAN-D4": -5.5}, {"member": "HfI4 + SiF(OH)(OSiH3)2 → Hf(OSiF(OSiH3)2)I3 + HI", "ωB97M-V": -38.5, "PW6B95-D3(BJ)": -35.4, "PBE0-D3(BJ)": -26.7, "r²SCAN-D4": -27.6}, {"member": "MoCl5 + SiF(OH)(OSiH3)2 → Mo(OSiF(OSiH3)2)Cl4 + HCl", "ωB97M-V": -46.4, "PW6B95-D3(BJ)": -40.7, "PBE0-D3(BJ)": -35.0, "r²SCAN-D4": -30.4}, {"member": "MoH2Cp2 + SiF(OH)(OSiH3)2 → MoH(OSiF(OSiH3)2)Cp2 + H2 (Cp is cyclopentadienyl, C5H5)", "ωB97M-V": -19.1, "PW6B95-D3(BJ)": -25.2, "PBE0-D3(BJ)": -10.8, "r²SCAN-D4": -25.7}, {"member": "MoO2Br2 + SiF(OH)(OSiH3)2 → MoO2(OSiF(OSiH3)2)Br + HBr", "ωB97M-V": 5.2, "PW6B95-D3(BJ)": 5.6, "PBE0-D3(BJ)": 10.5, "r²SCAN-D4": 9.1}, {"member": "MoOCl4 + SiF(OH)(OSiH3)2 → MoO(OSiF(OSiH3)2)Cl3 + HCl", "ωB97M-V": -27.0, "PW6B95-D3(BJ)": -23.9, "PBE0-D3(BJ)": -16.1, "r²SCAN-D4": -14.8}, {"member": "MoOF4 + SiF(OH)(OSiH3)2 → MoO(OSiF(OSiH3)2)F3 + HF", "note": "In the product the new group has bent back and binds the metal again (Mo–H 2.51 Å, order 0.13), which lowers its enthalpy and entropy. A surface may not allow that, unless it's by a neighbouring group of the site itself.", "ωB97M-V": -3.3, "PW6B95-D3(BJ)": -13.4, "PBE0-D3(BJ)": -5.1, "r²SCAN-D4": 1.5}, {"member": "Ru(C2H5)Cp(CO)2 + SiF(OH)(OSiH3)2 → Ru(OSiF(OSiH3)2)Cp(CO)2 + C2H6 (Cp is cyclopentadienyl, C5H5)", "note": "Its own record has doubts.", "ωB97M-V": -36.8, "PW6B95-D3(BJ)": -36.8, "PBE0-D3(BJ)": -22.8, "r²SCAN-D4": -28.1}, {"member": "Si(CH3)2(N(CH3)2)2 + SiF(OH)(OSiH3)2 → Si(CH3)2(N(CH3)2)(OSiF(OSiH3)2) + HN(CH3)2", "note": "Its own record has doubts.", "ωB97M-V": -81.6, "PW6B95-D3(BJ)": -85.6, "PBE0-D3(BJ)": -78.2, "r²SCAN-D4": -82.0}, {"member": "Si(CH3)3(N(CH3)2) + SiF(OH)(OSiH3)2 → Si(CH3)3(OSiF(OSiH3)2) + HN(CH3)2", "ωB97M-V": -74.7, "PW6B95-D3(BJ)": -79.7, "PBE0-D3(BJ)": -74.4, "r²SCAN-D4": -76.7}, {"member": "Si(CH3)3(NHSi(CH3)3) + SiF(OH)(OSiH3)2 → Si(CH3)3(OSiF(OSiH3)2) + Si(CH3)3(NH2)", "ωB97M-V": -59.7, "PW6B95-D3(BJ)": -61.7, "PBE0-D3(BJ)": -57.9, "r²SCAN-D4": -61.6}, {"member": "Si(CH3)3(OCH3) + SiF(OH)(OSiH3)2 → Si(CH3)3(OSiF(OSiH3)2) + CH3OH", "ωB97M-V": -24.7, "PW6B95-D3(BJ)": -28.6, "PBE0-D3(BJ)": -27.3, "r²SCAN-D4": -23.8}, {"member": "Si(OCH3)3(CH2CH2CH3) + SiF(OH)(OSiH3)2 → Si(OCH3)2(CH2CH2CH3)(OSiF(OSiH3)2) + CH3OH", "ωB97M-V": -38.0, "PW6B95-D3(BJ)": -42.8, "PBE0-D3(BJ)": -38.6, "r²SCAN-D4": -35.4}, {"member": "SiCl(CH3)3 + SiF(OH)(OSiH3)2 → Si(CH3)3(OSiF(OSiH3)2) + HCl", "ωB97M-V": -19.7, "PW6B95-D3(BJ)": -20.8, "PBE0-D3(BJ)": -15.4, "r²SCAN-D4": -17.7}, {"member": "SiCl3(CH2CH2CH3) + SiF(OH)(OSiH3)2 → SiCl2(CH2CH2CH3)(OSiF(OSiH3)2) + HCl", "note": "Its own record has doubts.", "ωB97M-V": -42.6, "PW6B95-D3(BJ)": -46.4, "PBE0-D3(BJ)": -37.3, "r²SCAN-D4": -38.7}, {"member": "WCl5 + SiF(OH)(OSiH3)2 → W(OSiF(OSiH3)2)Cl4 + HCl", "note": "Its own record has doubts.", "ωB97M-V": -49.9, "PW6B95-D3(BJ)": -46.1, "PBE0-D3(BJ)": -39.2, "r²SCAN-D4": -36.0}, {"member": "WF6 + SiF(OH)(OSiH3)2 → W(OSiF(OSiH3)2)F5 + HF", "ωB97M-V": -5.6, "PW6B95-D3(BJ)": -14.4, "PBE0-D3(BJ)": -9.0, "r²SCAN-D4": 0.1}], "agreement": {"margin": 4.0, "all methods": {"on_each_member's_sign": {"agree": 26, "disagree": 0, "too_close_to_tell": 4}, "on_each_pair's_order": {"agree": 347, "disagree": 23, "too_close_to_tell": 65}}, "PW6B95-D3(BJ) against ωB97M-V": {"on_each_member's_sign": {"agree": 29, "disagree": 0, "too_close_to_tell": 1}, "on_each_pair's_order": {"agree": 375, "disagree": 2, "too_close_to_tell": 58}, "mean_difference": -2.02, "mean_absolute_difference_as_percent_of_the_mean_size": 8.1, "mean_absolute_difference_in_changes_between_members_as_percent_of_their_mean_size": 9.1}, "PBE0-D3(BJ) against ωB97M-V": {"on_each_member's_sign": {"agree": 28, "disagree": 0, "too_close_to_tell": 2}, "on_each_pair's_order": {"agree": 372, "disagree": 4, "too_close_to_tell": 59}, "mean_difference": 3.86, "mean_absolute_difference_as_percent_of_the_mean_size": 9.3, "mean_absolute_difference_in_changes_between_members_as_percent_of_their_mean_size": 9.0}, "r²SCAN-D4 against ωB97M-V": {"on_each_member's_sign": {"agree": 26, "disagree": 0, "too_close_to_tell": 4}, "on_each_pair's_order": {"agree": 367, "disagree": 10, "too_close_to_tell": 58}, "mean_difference": 1.82, "mean_absolute_difference_as_percent_of_the_mean_size": 10.5, "mean_absolute_difference_in_changes_between_members_as_percent_of_their_mean_size": 12.6}}}, {"quantity": "the enthalpy of the fastest path's highest saddle over the free reactants at 298 K, in kJ/mol", "methods_and_checks": ["Single points in def2-TZVPD in PySCF, on ωB97X-D3(BJ) structures (or in a few cases ωB97X-V's) that the learned potential OrbMol-v2 proposed, with harmonic thermal terms. Each is one reaction of free molecules in the gas, which was listed by rule, and the pair may react faster in another way. Against measurements on small molecules, ωB97M-V missed three of our five marks. Its reaction enthalpies are off by 7 kJ/mol on average (8%) in 27 cases with no transition metal, which passed, and by 20 (24%) in 14 with one, which missed. Its 16 rates of abstraction are off threefold on average, which passed. Its 12 other rates are off twentyfold, and their changes between like cases by 106%, which missed. The worst are its only two of transition metals: Ti(NMe2)4 with NH3 is ten million times too slow, for no known reason, and Fe(CO)4 with H2, which changes spin, 20,000 times too fast. Its 20 activation energies are off by 7 kJ/mol (42%), which missed. In that order CCSD(T), which lacks that Ti case, is off by 6%, 16%, elevenfold, eightfold and 21%. Four more cases have no calculated rate. Nearly all the rates are of silanes and germanes, and none is of Mo, W, Ru, Rh or Ir, nor of an exchange between centres, a silylation, an addition to an oxo or a transfer of O. The second reactant is a small molecule that stands for one site of a surface, and its other groups only cap the bonds that would go on into the solid. It's free in the gas, so it lacks the solid's stiffness, crowding and neighbouring sites, and a cap that bends round and binds can set a value or a trend. Each molecule is taken as a monomer, though some dimerise, as many of Al's do. No site's model was checked against a measurement on a surface. So a small difference between two sites may be chance."], "members": [{"member": "Al(CH3)3 + SiF(OH)(OSiH3)2 → Al(OSiF(OSiH3)2)(CH3)2 + CH4", "note": "Its own record has doubts.", "ωB97M-V": -28.4, "PW6B95-D3(BJ)": -33.3, "PBE0-D3(BJ)": -37.5, "r²SCAN-D4": -43.3}, {"member": "Al(CH3CH(CH3)O)(CH3)2 + SiF(OH)(OSiH3)2 → Al(OSiF(OSiH3)2)(CH3CH(CH3)O)(CH3) + CH4", "note": "Its own record has doubts.", "ωB97M-V": -40.6, "PW6B95-D3(BJ)": -46.0, "PBE0-D3(BJ)": -46.6, "r²SCAN-D4": -52.7}, {"member": "Hf(CH3)2Cp2 + SiF(OH)(OSiH3)2 → Hf(OSiF(OSiH3)2)(CH3)2Cp + CpH (Cp is cyclopentadienyl, C5H5)", "note": "Its own record has doubts.", "ωB97M-V": 55.7, "PW6B95-D3(BJ)": 58.8, "PBE0-D3(BJ)": 48.1, "r²SCAN-D4": 40.5}, {"member": "Hf(CH3)2Cp2 + SiF(OH)(OSiH3)2 → Hf(OSiF(OSiH3)2)(CH3)Cp2 + CH4 (Cp is cyclopentadienyl, C5H5)", "note": "Its own record has doubts.", "ωB97M-V": 1.3, "PW6B95-D3(BJ)": -7.8, "PBE0-D3(BJ)": -2.1, "r²SCAN-D4": -2.3}, {"member": "Hf(CH3O)3Cp + SiF(OH)(OSiH3)2 → Hf(OSiF(OSiH3)2)(CH3O)2Cp + CH3OH (Cp is cyclopentadienyl, C5H5)", "note": "Its own record has doubts.", "ωB97M-V": -57.9, "PW6B95-D3(BJ)": -55.1, "PBE0-D3(BJ)": -51.3, "r²SCAN-D4": -55.2}, {"member": "Hf(CH3O)3Cp + SiF(OH)(OSiH3)2 → Hf(OSiF(OSiH3)2)(CH3O)3 + CpH (Cp is cyclopentadienyl, C5H5)", "ωB97M-V": 16.9, "PW6B95-D3(BJ)": 17.3, "PBE0-D3(BJ)": 14.1, "r²SCAN-D4": 3.5}, {"member": "Hf(MeCp)2(CH3)2 + SiF(OH)(OSiH3)2 → Hf(OSiF(OSiH3)2)(MeCp)(CH3)2 + MeCpH (MeCp is methylcyclopentadienyl, C6H7)", "note": "Its own record has doubts.", "ωB97M-V": 48.4, "PW6B95-D3(BJ)": 50.1, "PBE0-D3(BJ)": 40.1, "r²SCAN-D4": 33.4}, {"member": "Hf(MeCp)2(CH3)2 + SiF(OH)(OSiH3)2 → Hf(OSiF(OSiH3)2)(MeCp)2(CH3) + CH4 (MeCp is methylcyclopentadienyl, C6H7)", "note": "Its own record has doubts.", "ωB97M-V": 1.1, "PW6B95-D3(BJ)": -9.6, "PBE0-D3(BJ)": -2.6, "r²SCAN-D4": -1.5}, {"member": "HfCl4 + SiF(OH)(OSiH3)2 → Hf(OSiF(OSiH3)2)Cl3 + HCl", "note": "The highest saddle is also held by another of the model's groups (Hf–O 2.36 Å, order 0.27). Unless that is a neighbouring group of the site itself, a surface may not offer it, so the saddle may lie too low. Its own record has other doubts.", "ωB97M-V": -17.1, "PW6B95-D3(BJ)": -16.4, "PBE0-D3(BJ)": -14.0, "r²SCAN-D4": -16.5}, {"member": "HfCp2Cl2 + SiF(OH)(OSiH3)2 → Hf(OSiF(OSiH3)2)Cp2Cl + HCl (Cp is cyclopentadienyl, C5H5)", "note": "Its own record has doubts.", "ωB97M-V": -6.0, "PW6B95-D3(BJ)": -7.7, "PBE0-D3(BJ)": -4.8, "r²SCAN-D4": -6.1}, {"member": "HfCp2Cl2 + SiF(OH)(OSiH3)2 → Hf(OSiF(OSiH3)2)CpCl2 + CpH (Cp is cyclopentadienyl, C5H5)", "ωB97M-V": 39.2, "PW6B95-D3(BJ)": 40.5, "PBE0-D3(BJ)": 32.8, "r²SCAN-D4": 24.2}, {"member": "HfCpCl3 + SiF(OH)(OSiH3)2 → Hf(OSiF(OSiH3)2)Cl3 + CpH (Cp is cyclopentadienyl, C5H5)", "note": "The highest saddle is also held by another of the model's groups (Hf–H 2.37 Å, order 0.18). Unless that is a neighbouring group of the site itself, a surface may not offer it, so the saddle may lie too low.", "ωB97M-V": 52.5, "PW6B95-D3(BJ)": 48.8, "PBE0-D3(BJ)": 45.6, "r²SCAN-D4": 36.4}, {"member": "HfCpCl3 + SiF(OH)(OSiH3)2 → Hf(OSiF(OSiH3)2)CpCl2 + HCl (Cp is cyclopentadienyl, C5H5)", "note": "Its own record has doubts.", "ωB97M-V": -10.7, "PW6B95-D3(BJ)": -13.6, "PBE0-D3(BJ)": -9.7, "r²SCAN-D4": -10.2}, {"member": "HfI4 + SiF(OH)(OSiH3)2 → Hf(OSiF(OSiH3)2)I3 + HI", "note": "The highest saddle is also held by another of the model's groups (Hf–O 2.35 Å, order 0.28). Unless that is a neighbouring group of the site itself, a surface may not offer it, so the saddle may lie too low.", "ωB97M-V": -8.8, "PW6B95-D3(BJ)": -13.3, "PBE0-D3(BJ)": -6.0, "r²SCAN-D4": -1.1}, {"member": "MoCl5 + SiF(OH)(OSiH3)2 → Mo(OSiF(OSiH3)2)Cl4 + HCl", "ωB97M-V": 0.1, "PW6B95-D3(BJ)": -3.9, "PBE0-D3(BJ)": -3.3, "r²SCAN-D4": -5.3}, {"member": "MoH2Cp2 + SiF(OH)(OSiH3)2 → MoH(OSiF(OSiH3)2)Cp2 + H2 (Cp is cyclopentadienyl, C5H5)", "ωB97M-V": 141.3, "PW6B95-D3(BJ)": 132.8, "PBE0-D3(BJ)": 146.3, "r²SCAN-D4": 133.9}, {"member": "MoO2Br2 + SiF(OH)(OSiH3)2 → MoO2(OSiF(OSiH3)2)Br + HBr", "ωB97M-V": 35.5, "PW6B95-D3(BJ)": 31.3, "PBE0-D3(BJ)": 31.4, "r²SCAN-D4": 29.0}, {"member": "MoOCl4 + SiF(OH)(OSiH3)2 → MoO(OSiF(OSiH3)2)Cl3 + HCl", "ωB97M-V": 6.6, "PW6B95-D3(BJ)": 4.1, "PBE0-D3(BJ)": 5.2, "r²SCAN-D4": 3.4}, {"member": "MoOF4 + SiF(OH)(OSiH3)2 → MoO(OSiF(OSiH3)2)F3 + HF", "ωB97M-V": 12.1, "PW6B95-D3(BJ)": 11.1, "PBE0-D3(BJ)": 11.0, "r²SCAN-D4": 7.1}, {"member": "Ru(C2H5)Cp(CO)2 + SiF(OH)(OSiH3)2 → Ru(OSiF(OSiH3)2)Cp(CO)2 + C2H6 (Cp is cyclopentadienyl, C5H5)", "note": "Its own record has doubts.", "ωB97M-V": 107.8, "PW6B95-D3(BJ)": 112.8, "PBE0-D3(BJ)": 112.4, "r²SCAN-D4": 111.7}, {"member": "Si(CH3)2(N(CH3)2)2 + SiF(OH)(OSiH3)2 → Si(CH3)2(N(CH3)2)(OSiF(OSiH3)2) + HN(CH3)2", "note": "Its own record has doubts.", "ωB97M-V": 13.1, "PW6B95-D3(BJ)": 12.6, "PBE0-D3(BJ)": 17.7, "r²SCAN-D4": 15.5}, {"member": "Si(CH3)3(N(CH3)2) + SiF(OH)(OSiH3)2 → Si(CH3)3(OSiF(OSiH3)2) + HN(CH3)2", "ωB97M-V": 13.6, "PW6B95-D3(BJ)": 15.6, "PBE0-D3(BJ)": 15.1, "r²SCAN-D4": 14.1}, {"member": "Si(CH3)3(NHSi(CH3)3) + SiF(OH)(OSiH3)2 → Si(CH3)3(OSiF(OSiH3)2) + Si(CH3)3(NH2)", "ωB97M-V": 48.2, "PW6B95-D3(BJ)": 46.6, "PBE0-D3(BJ)": 46.3, "r²SCAN-D4": 47.4}, {"member": "Si(CH3)3(OCH3) + SiF(OH)(OSiH3)2 → Si(CH3)3(OSiF(OSiH3)2) + CH3OH", "ωB97M-V": 85.0, "PW6B95-D3(BJ)": 84.6, "PBE0-D3(BJ)": 84.4, "r²SCAN-D4": 84.4}, {"member": "Si(OCH3)3(CH2CH2CH3) + SiF(OH)(OSiH3)2 → Si(OCH3)2(CH2CH2CH3)(OSiF(OSiH3)2) + CH3OH", "ωB97M-V": 48.6, "PW6B95-D3(BJ)": 45.1, "PBE0-D3(BJ)": 48.7, "r²SCAN-D4": 45.3}, {"member": "SiCl(CH3)3 + SiF(OH)(OSiH3)2 → Si(CH3)3(OSiF(OSiH3)2) + HCl", "ωB97M-V": 101.9, "PW6B95-D3(BJ)": 99.8, "PBE0-D3(BJ)": 101.5, "r²SCAN-D4": 102.7}, {"member": "SiCl3(CH2CH2CH3) + SiF(OH)(OSiH3)2 → SiCl2(CH2CH2CH3)(OSiF(OSiH3)2) + HCl", "note": "Its own record has doubts.", "ωB97M-V": 54.3, "PW6B95-D3(BJ)": 49.4, "PBE0-D3(BJ)": 51.6, "r²SCAN-D4": 53.2}, {"member": "WCl5 + SiF(OH)(OSiH3)2 → W(OSiF(OSiH3)2)Cl4 + HCl", "note": "Its own record has doubts.", "ωB97M-V": -13.2, "PW6B95-D3(BJ)": -15.5, "PBE0-D3(BJ)": -14.5, "r²SCAN-D4": -15.0}, {"member": "WF6 + SiF(OH)(OSiH3)2 → W(OSiF(OSiH3)2)F5 + HF", "ωB97M-V": 53.1, "PW6B95-D3(BJ)": 49.1, "PBE0-D3(BJ)": 55.0, "r²SCAN-D4": 46.2}], "agreement": {"margin": 4.0, "all methods": {"on_each_member's_sign": {"agree": 23, "disagree": 0, "too_close_to_tell": 6}, "on_each_pair's_order": {"agree": 359, "disagree": 10, "too_close_to_tell": 37}}, "PW6B95-D3(BJ) against ωB97M-V": {"on_each_member's_sign": {"agree": 26, "disagree": 0, "too_close_to_tell": 3}, "on_each_pair's_order": {"agree": 368, "disagree": 0, "too_close_to_tell": 38}, "mean_difference": -2.26, "mean_absolute_difference_as_percent_of_the_mean_size": 8.9, "mean_absolute_difference_in_changes_between_members_as_percent_of_their_mean_size": 8.1}, "PBE0-D3(BJ) against ωB97M-V": {"on_each_member's_sign": {"agree": 26, "disagree": 0, "too_close_to_tell": 3}, "on_each_pair's_order": {"agree": 372, "disagree": 0, "too_close_to_tell": 34}, "mean_difference": -1.33, "mean_absolute_difference_as_percent_of_the_mean_size": 9.2, "mean_absolute_difference_in_changes_between_members_as_percent_of_their_mean_size": 9.5}, "r²SCAN-D4 against ωB97M-V": {"on_each_member's_sign": {"agree": 23, "disagree": 0, "too_close_to_tell": 6}, "on_each_pair's_order": {"agree": 368, "disagree": 4, "too_close_to_tell": 34}, "mean_difference": -4.51, "mean_absolute_difference_as_percent_of_the_mean_size": 15.1, "mean_absolute_difference_in_changes_between_members_as_percent_of_their_mean_size": 14.6}}}]}